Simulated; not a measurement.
{"formula": "Sr2Cu6Sb5", "space_group": "I4/mmm", "property": "plasma frequency and Fermi velocity", "method": {"name": "r²SCAN", "program": "The DFT code and BoltzTraP2 26.3.1", "known_error": "In our tests on 28 metals, its plasma frequencies missed the measured ones by 13% in the median and were mostly too high, most of all in the magnets Fe and FeSn, at 1.7 and 2.6 times the measured."}, "notes": ["BoltzTraP2 interpolated the bands from 1223 irreducible k-points. The sums over the Fermi surface are at 300 K, without spin–orbit coupling. The plasma frequency is Drude's, unscreened. All electrons are taken to have one mean free path λ, which isn't calculated. Correlations that make electrons heavier are left out."], "values": {"plasma_frequency_eV": 3.02, "rms_fermi_velocity_1e5_m_per_s": 5.7, "resistivity_times_mean_free_path_1e-16_ohm_m2": 32.9, "lowest_plasma_frequency_eV": 2.47, "highest_plasma_frequency_eV": 3.26, "resistivity_times_mean_free_path_along_best_axis_1e-16_ohm_m2": 29.0, "resistivity_times_mean_free_path_along_worst_axis_1e-16_ohm_m2": 44.9}, "structure": {"cell": {"a": 4.529, "c": 27.531}, "sites": [["Sr", "4e", 0, 0, 0.1455], ["Cu", "4d", 0, 0.5, 0.25], ["Cu", "8g", 0, 0.5, 0.0492], ["Sb", "2a", 0, 0, 0], ["Sb", "4e", 0, 0, 0.2982], ["Sb", "4e", 0, 0, 0.4036]], "relaxed_in": "r²SCAN", "starting_structure": "a guess, made by putting other elements into another crystal's structure, and relaxing or resizing it with learned potentials"}, "ground_state": {"method": "r²SCAN", "program": "dft", "energy_above_hull_meV_per_atom": 62, "magnetic_order": "none"}, "notes_on_the_results": {"notes": ["The plasma frequency is 3.26 eV in the ab plane and 2.47 along c, with a root mean square of 3.02. On their own k-mesh, these sums have 0.23 states per eV and atom at the Fermi level.", "The resistivity times λ is 29.0 × 10⁻¹⁶ Ω m² in the ab plane and 44.9 along c, with a harmonic mean of 32.9."]}, "run_times": {"this_property": ["r²SCAN single point with band energies (13 atoms, 144 k-points, bands at 35 k-points): 27 s on 4 vCPUs (Intel Xeon).", "r²SCAN single point with band energies, 9 runs (13 atoms, 144 k-points): from 18 s (bands at 87 k-points) to 65 s (bands at 513 k-points) on 16 vCPUs (Intel Xeon), summing to 7.6 min.", "BoltzTraP2, band interpolation and Boltzmann transport, 5 runs (13 atoms, 7 bands): from 3 s (35 irreducible k-points) to 14 s (1,223 irreducible k-points) on 4 vCPUs (AMD EPYC), summing to 29 s.", "Together these used 2.1 vCPU-hours."]}}